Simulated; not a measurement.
{"material": "I-42d CuInTe₂(001) on I4/m Ba₂CaWO₆(110)", "family": "junctions of semiconductors and insulators", "design": {"substrate": "Ba2CaWO6", "film": "CuInTe2", "fit": 1}, "method": "One abrupt interface between two stoichiometric slabs in vacuum, at 0 K, with the film strained to the substrate. Each crystal was relaxed beforehand in r²SCAN+rVV10 in VASP. The learned potential PET-MAD ranked its faces and endings, and with D3 chose the arrangement, and but for a ferromagnet set the film's thinning and inner displacements and each slab's far face, which DFT holds as they are. r²SCAN+rVV10 in our DFT code (PAW, 480 eV, dipole correction) relaxed up to 6 Å on each side of the interface, and the same atoms of each slab alone, for up to three pairs of endings. The values are those of the pair with the highest work of separation less what its two cuts cost in the potential. Band edges are those of the unstrained bulk crystals in HSE06, plus any spin–orbit shift from r²SCAN in VASP, lined up by the atoms' potentials in each slab's middle, and followed to the interface along any field there.", "check_against_measurements": {"summary": "The valence offsets were compared with published measurements on 103 pairs, whatever face was measured, and the conduction offsets on 40, many of them derived from measured gaps. They were 0.91 and 0.93 eV off (root mean square). Half of the valence offsets were within 0.38 eV, but 19 missed by over 1 eV, and the worst by 3.9 eV. Sorted afterwards, those with a face that is said to be made neutral by a partly filled plane, or with a warning of a field, did no better than predicting no change, and those with a gap of over 6 eV were about 1.2 eV off. The work and the dipole are unchecked. About a fifth of the library was added after this comparison: most of its magnets, ordered alloys and semimetals, every crystal of over 24 atoms, and those with Pr, Nd or a noble gas.", "properties": {"valence offset": {"bar": "missed, with a mean error in a change of 0.92 eV, against a bar of 0.35 and 1.76 for predicting no change", "least_change_taken_as_resolved": "0.95 eV"}, "conduction offset": {"bar": "missed, with a mean error in a change of 0.70 eV, against a bar of 0.35 and 1.42 for predicting no change", "least_change_taken_as_resolved": "0.95 eV"}}}, "warnings": ["Nothing tests whether the two crystals would react, or whether this interface could be grown. Other faces, endings or oxygen contents can give very different values."], "caution": "Some of these results are doubtful; see the notes after them.", "substrate": {"formula": "Ba2CaWO6", "space_group": "I4/m", "lattice_lengths_A": [5.925, 5.925, 8.382], "face": "(110)", "cells_in_the_ending": 1, "outer_planes_before_relaxing": "Ba₂O, O at 0.3 Å, CaWO₄ at 2.3 Å", "hse06_gap_eV": 4.25, "spin_orbit_coupling_included": true, "bare_ionisation_energy_eV": 5.3, "bare_electron_affinity_eV": 1.05}, "film": {"formula": "CuInTe2", "space_group": "I-42d", "lattice_lengths_A": [6.209, 6.209, 12.407], "face": "(001)", "cells_in_the_ending": 1, "outer_planes_before_relaxing": "Te, CuIn at 1.6 Å", "hse06_gap_eV": 0.83, "spin_orbit_coupling_included": true, "bare_ionisation_energy_eV": 5.63, "bare_electron_affinity_eV": 4.8}, "fit": "1 cell of CuInTe₂(001) on 1 of Ba₂CaWO₆(110), with [010] along [1-11], in 35.1 Å² and 82 atoms; the film is strained by −4.5% and −4.6% in the plane and +5.9% along its normal", "values": {"valence_offset_eV": 3.45, "conduction_offset_eV": 0.03, "work_of_separation_J_per_m2": 0.83, "shortest_distance_across_A": 2.06, "interface_dipole_eV": 3.78, "alignment": "between types I and II, as the two conduction edges are nearly level"}, "standard_errors": {}, "definitions": {"valence_offset_eV": "The film's valence edge less the substrate's.", "conduction_offset_eV": "The film's conduction edge less the substrate's.", "work_of_separation_J_per_m2": "The energy to part the interface into two relaxed slabs, with the film still strained.", "shortest_distance_across_A": "The shortest distance between an atom of the substrate and one of the film.", "interface_dipole_eV": "How far joining raises the film's levels against the substrate's, from where a common vacuum level puts them."}, "search": ["the learned potential PET-MAD, with D3's dispersion, relaxed 64 placings of 2 pairs of endings, and has a work of separation of 0.83 J/m² for this one", "Ba₂CaWO₆ ends, before relaxing and in one cell of its face, in Ba₂O, O at 0.3 Å, CaWO₄ at 2.3 Å", "CuInTe₂ ends, before relaxing and in one cell of its face, in Te, CuIn at 1.6 Å"], "other_endings": ["in the same DFT with Ba₂CaWO₆ ending in CaWO₄, Ba₂O at 2.1 Å, O at 2.3 Å, which ranks 0.55 J/m² behind: valence offset +0.97 eV, conduction offset −2.44 eV, dipole +0.24 eV and work of separation 0.28 J/m²"], "bonding": "shortest distance across 2.06 Å (Te–O, the film's atom first); contacts within 1.17 times their covalent radii and 0.7 Å of both atoms' shortest: Te–O 2.8 per nm² at 2.06 Å, Cu–Ba 2.8 per nm² at 4.05 Å", "structure": {"cell_A": [[5.926, 0.0, 0.0], [-0.002, 5.926, 0.0], [0.0, 0.0, 60.48]], "symbols": "O Ca W O O O O Ba Ba O O Ca W O O O O Ba Ba O O Ca W O O O O Ba Ba O O Ca W O O O O Ba Ba O O Ca W O O O O Ba Ba O Te Cu In Te Te Cu In Te Te Cu In Te Te Cu In Te Te Cu In Te Te Cu In Te Te Cu In Te Te Cu In Te", "substrate_atoms": 50, "positions_from_the_learned_potential_A": [[4.61, 4.61, 6.83], [2.97, 2.97, 6.7], [5.92, 5.92, 7.09], [1.33, 4.61, 6.89], [4.61, 1.33, 6.88], [1.33, 1.33, 6.92], [5.89, 5.89, 8.89], [2.96, 0.01, 8.86], [0.01, 2.96, 8.86], [3.0, 3.0, 9.05], [1.6, 1.61, 10.95], [0.0, 0.0, 11.09], [2.96, 2.96, 10.99], [4.32, 1.6, 11.01], [1.61, 4.32, 11.01], [4.32, 4.32, 11.07], [2.92, 2.92, 12.93], [-0.0, 2.96, 13.11], [2.96, 5.93, 13.11], [0.04, 0.04, 13.28], [4.57, 4.57, 15.15], [2.96, 2.96, 15.2], [-0.0, 5.93, 15.2], [1.36, 4.57, 15.2], [4.57, 1.36, 15.2], [1.36, 1.36, 15.26], [5.89, 5.89, 17.12], [2.96, 5.93, 17.3], [-0.0, 2.96, 17.3], [3.0, 3.0, 17.47], [1.6, 1.6, 19.34], [-0.0, 5.93, 19.39], [2.96, 2.96, 19.39], [4.32, 1.6, 19.39], [1.6, 4.32, 19.39], [4.32, 4.32, 19.45], [2.91, 2.9, 21.32], [0.0, 2.97, 21.45], [2.96, 0.0, 21.44], [0.11, 0.1, 21.69], [4.5, 4.64, 23.44], [2.97, 2.95, 23.55], [0.0, 5.93, 23.62], [1.3, 4.5, 23.6], [4.65, 1.43, 23.63], [1.43, 1.29, 23.78], [5.8, 5.77, 25.51], [3.0, 5.84, 25.58], [0.02, 3.0, 25.6], [3.1, 3.22, 25.79], [0.17, 0.29, 53.78], [1.29, 1.07, 51.72], [5.15, 4.99, 51.64], [3.14, 0.32, 50.14], [0.23, 2.85, 50.17], [4.66, 1.59, 48.51], [1.72, 4.51, 48.49], [3.42, 3.07, 46.85], [0.03, 0.1, 46.85], [4.69, 4.54, 45.21], [1.73, 1.58, 45.21], [0.24, 3.27, 43.57], [3.21, 5.81, 43.57], [1.72, 4.55, 41.92], [4.69, 1.58, 41.93], [0.46, 0.11, 40.28], [2.99, 3.06, 40.28], [1.73, 1.58, 38.64], [4.69, 4.54, 38.64], [3.21, 0.31, 37.0], [0.25, 2.85, 37.0], [4.69, 1.58, 35.35], [1.72, 4.55, 35.36], [3.42, 3.07, 33.71], [0.03, 0.1, 33.71], [4.61, 4.59, 32.03], [1.73, 1.62, 32.07], [5.92, 3.03, 30.45], [3.27, 0.06, 30.34], [1.77, 4.31, 29.18], [0.05, 0.45, 28.76], [3.0, 2.61, 27.76]], "relaxed_positions_A": [[4.61, 4.61, 6.83], [2.97, 2.97, 6.7], [5.92, 5.92, 7.09], [1.33, 4.61, 6.89], [4.61, 1.33, 6.88], [1.33, 1.33, 6.92], [5.89, 5.89, 8.89], [2.96, 0.01, 8.86], [0.01, 2.96, 8.86], [3.0, 3.0, 9.05], [1.6, 1.61, 10.95], [0.0, 0.0, 11.09], [2.96, 2.96, 10.99], [4.32, 1.6, 11.01], [1.61, 4.32, 11.01], [4.32, 4.32, 11.07], [2.92, 2.92, 12.93], [-0.0, 2.96, 13.11], [2.96, 5.93, 13.11], [0.04, 0.04, 13.28], [4.57, 4.57, 15.15], [2.96, 2.96, 15.2], [-0.0, 5.93, 15.2], [1.36, 4.57, 15.2], [4.57, 1.36, 15.2], [1.36, 1.36, 15.26], [5.89, 5.89, 17.12], [2.96, 5.93, 17.3], [-0.0, 2.96, 17.3], [3.0, 3.0, 17.47], [1.6, 1.6, 19.34], [-0.0, 5.93, 19.39], [2.96, 2.96, 19.39], [4.32, 1.6, 19.39], [1.6, 4.32, 19.39], [4.32, 4.32, 19.45], [2.91, 2.9, 21.31], [-0.0, 2.97, 21.47], [2.95, 0.01, 21.46], [0.12, 0.13, 21.67], [4.48, 4.68, 23.38], [2.98, 2.96, 23.56], [0.0, 5.93, 23.61], [1.27, 4.47, 23.56], [4.69, 1.48, 23.63], [1.47, 1.26, 23.78], [5.79, 5.74, 25.48], [3.0, 5.86, 25.62], [0.03, 3.0, 25.64], [3.17, 3.26, 25.79], [0.21, 0.26, 53.79], [1.33, 1.04, 51.73], [5.19, 4.96, 51.64], [3.18, 0.28, 50.15], [0.27, 2.82, 50.18], [4.7, 1.56, 48.51], [1.76, 4.47, 48.49], [3.46, 3.04, 46.86], [0.07, 0.07, 46.86], [4.73, 4.51, 45.22], [1.77, 1.55, 45.22], [0.28, 3.24, 43.57], [3.25, 5.78, 43.58], [1.76, 4.51, 41.93], [4.73, 1.55, 41.93], [0.5, 0.07, 40.29], [3.03, 3.03, 40.29], [1.77, 1.55, 38.64], [4.73, 4.51, 38.65], [3.25, 0.28, 37.0], [0.29, 2.81, 37.0], [4.73, 1.55, 35.36], [1.76, 4.51, 35.36], [3.46, 3.04, 33.72], [0.07, 0.07, 33.72], [4.64, 4.55, 32.04], [1.76, 1.6, 32.11], [5.98, 3.0, 30.43], [3.29, 0.04, 30.37], [1.77, 4.35, 29.18], [-0.0, 0.4, 28.85], [3.0, 2.65, 27.75]], "largest_force_eV_per_A": 0.054}, "notes_on_the_results": {"known_limit": "An outer plane is only partly filled on CuInTe₂(001) (which keeps Te of a plane of Te₂). Such a face's bare levels may be far from a real surface's, and so may the line-up where the crystals hardly bond. The comparison with measurements didn't count these among its partly filled polar planes. The crystals have begun to react or mix, which the values include, where atoms have lost at least half of their shortest bonds to their own crystal and are bonded to the other: 1 Te of CuInTe₂ (from In to O). Where a line on other endings gives only their values, their warnings weren't printed. Such an ending may have a field, charge in its bands, next to no gap or rearranged atoms, as about half of those in a test of junctions did. Our DFT code often warns that a k-mesh, which is shifted off Γ, lacks the crystal's symmetry. For 107 bulk crystals with that warning, the HSE06 gaps were within 0.1 eV of VASP's. Its effect on the slabs is untested.", "warnings": ["The interface has rearranged, moving an atom of In in CuInTe₂ by 1.7 Å. The work includes that, and another search could end elsewhere."]}, "run_times": ["structure search with the learned potential PET-MAD and D3 (82 atoms): 334 s on 16 vCPUs (AMD EPYC).", "r²SCAN+rVV10 potentials and edges of a bulk crystal in our DFT code, 2 runs (8 to 10 atoms): 7 to 16 s each on 16 vCPUs (AMD EPYC, Intel Xeon).", "HSE06 band edges of a bulk crystal in our DFT code, 2 runs (8 to 10 atoms): 11 to 14 s each on 16 vCPUs (AMD EPYC).", "r²SCAN+rVV10 relaxation of a slab in our DFT code, 5 runs (32 to 82 atoms): 60 to 1,081 s each on 16 vCPUs (AMD EPYC, Intel Xeon).", "r²SCAN+rVV10 single point of a slab in our DFT code, 5 runs (32 to 82 atoms): 24 to 434 s each on 16 vCPUs (AMD EPYC, Intel Xeon)."]}